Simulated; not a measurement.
{"series": "Reactions of IrH(CO)4 in the gas: exchange at Ir–H", "what_changes": "the other molecule", "about": "These values are gathered from the members' own records, and the series may have further members that aren't given here. A pair of members is compared in the methods that have both. The methods disagree on it if two put it in opposite orders, each by more than any stated margin, and it's otherwise too close to tell if one is within that margin. Signs are counted likewise. A percentage is null where the mean size is within the margin. Agreement between methods doesn't show that they're right.", "quantities": [{"quantity": "the reaction's enthalpy at 298 K, in kJ/mol", "methods_and_checks": ["Single points in def2-TZVPD in PySCF, on ωB97X-D3(BJ) structures (or in a few cases ωB97X-V's) that the learned potential OrbMol-v2 proposed, with harmonic thermal terms. Each is one reaction of free molecules in the gas, which was listed by rule, and the pair may react faster in another way. Against measurements on small molecules, ωB97M-V missed three of our five marks. Its reaction enthalpies are off by 7 kJ/mol on average (8%) in 27 cases with no transition metal, which passed, and by 20 (24%) in 14 with one, which missed. Its 16 rates of abstraction are off threefold on average, which passed. Its 12 other rates are off twentyfold, and their changes between like cases by 106%, which missed. The worst are its only two of transition metals: Ti(NMe2)4 with NH3 is ten million times too slow, for no known reason, and Fe(CO)4 with H2, which changes spin, 20,000 times too fast. Its 20 activation energies are off by 7 kJ/mol (42%), which missed. In that order CCSD(T), which lacks that Ti case, is off by 6%, 16%, elevenfold, eightfold and 21%. Four more cases have no calculated rate. Nearly all the rates are of silanes and germanes, and none is of Mo, W, Ru, Rh or Ir, nor of an exchange between centres, a silylation, an addition to an oxo or a transfer of O."], "members": [{"member": "IrH(CO)4 + Al(CH3)3 → Ir(CH3)(CO)4 + AlH(CH3)2", "ωB97M-V": 77.1, "PW6B95-D3(BJ)": 74.1, "PBE0-D3(BJ)": 75.9, "r²SCAN-D4": 75.4}, {"member": "IrH(CO)4 + AlCl3 → IrCl(CO)4 + AlHCl2", "note": "Its own record has doubts.", "ωB97M-V": 148.9, "PW6B95-D3(BJ)": 147.0, "PBE0-D3(BJ)": 152.6, "r²SCAN-D4": 156.5}, {"member": "IrH(CO)4 + CH3OH → Ir(CH3O)(CO)4 + H2", "ωB97M-V": 106.0, "PW6B95-D3(BJ)": 101.1, "PBE0-D3(BJ)": 111.7, "r²SCAN-D4": 93.3}, {"member": "IrH(CO)4 + HCOOH → Ir(HCOO)(CO)4 + H2", "ωB97M-V": 56.7, "PW6B95-D3(BJ)": 52.5, "PBE0-D3(BJ)": 62.9, "r²SCAN-D4": 44.6}, {"member": "IrH(CO)4 + HCl → IrCl(CO)4 + H2", "ωB97M-V": 16.9, "PW6B95-D3(BJ)": 12.6, "PBE0-D3(BJ)": 21.5, "r²SCAN-D4": 15.4}, {"member": "IrH(CO)4 + HI → IrI(CO)4 + H2", "ωB97M-V": -24.5, "PW6B95-D3(BJ)": -31.4, "PBE0-D3(BJ)": -25.5, "r²SCAN-D4": -25.6}, {"member": "IrH(CO)4 + N2H4 → Ir(NH2NH)(CO)4 + H2", "note": "Its own record has doubts.", "ωB97M-V": 104.5, "PW6B95-D3(BJ)": 100.6, "PBE0-D3(BJ)": 106.6, "r²SCAN-D4": 92.3}, {"member": "IrH(CO)4 + Si2H6 → Ir(SiH3)(CO)4 + SiH4", "ωB97M-V": -40.0, "PW6B95-D3(BJ)": -35.4, "PBE0-D3(BJ)": -31.9, "r²SCAN-D4": -32.9}, {"member": "IrH(CO)4 + SiH2Cl2 → IrCl(CO)4 + SiH3Cl", "note": "Its own record has doubts.", "ωB97M-V": 99.1, "PW6B95-D3(BJ)": 96.3, "PBE0-D3(BJ)": 102.4, "r²SCAN-D4": 103.1}, {"member": "IrH(CO)4 + SiH3N(CH3)2 → Ir(N(CH3)2)(CO)4 + SiH4", "ωB97M-V": 147.3, "PW6B95-D3(BJ)": 142.5, "PBE0-D3(BJ)": 146.5, "r²SCAN-D4": 137.6}, {"member": "IrH(CO)4 + SiH4 → Ir(SiH3)(CO)4 + H2", "ωB97M-V": -21.7, "PW6B95-D3(BJ)": -24.5, "PBE0-D3(BJ)": -27.2, "r²SCAN-D4": -26.3}, {"member": "IrH(CO)4 + Zn(C2H5)2 → Ir(C2H5)(CO)4 + ZnH(C2H5)", "ωB97M-V": 43.3, "PW6B95-D3(BJ)": 43.2, "PBE0-D3(BJ)": 44.3, "r²SCAN-D4": 41.3}], "agreement": {"margin": 4.0, "all methods": {"on_each_member's_sign": {"agree": 12, "disagree": 0}, "on_each_pair's_order": {"agree": 59, "disagree": 2, "too_close_to_tell": 5}}, "PW6B95-D3(BJ) against ωB97M-V": {"on_each_member's_sign": {"agree": 12, "disagree": 0}, "on_each_pair's_order": {"agree": 62, "disagree": 0, "too_close_to_tell": 4}, "mean_difference": -2.92, "mean_absolute_difference_as_percent_of_the_mean_size": 5.0, "mean_absolute_difference_in_changes_between_members_as_percent_of_their_mean_size": 3.9}, "PBE0-D3(BJ) against ωB97M-V": {"on_each_member's_sign": {"agree": 12, "disagree": 0}, "on_each_pair's_order": {"agree": 63, "disagree": 0, "too_close_to_tell": 3}, "mean_difference": 2.18, "mean_absolute_difference_as_percent_of_the_mean_size": 4.9, "mean_absolute_difference_in_changes_between_members_as_percent_of_their_mean_size": 5.8}, "r²SCAN-D4 against ωB97M-V": {"on_each_member's_sign": {"agree": 12, "disagree": 0}, "on_each_pair's_order": {"agree": 60, "disagree": 2, "too_close_to_tell": 4}, "mean_difference": -3.24, "mean_absolute_difference_as_percent_of_the_mean_size": 8.6, "mean_absolute_difference_in_changes_between_members_as_percent_of_their_mean_size": 10.9}}}, {"quantity": "the enthalpy of the fastest path's highest saddle over the free reactants at 298 K, in kJ/mol", "methods_and_checks": ["Single points in def2-TZVPD in PySCF, on ωB97X-D3(BJ) structures (or in a few cases ωB97X-V's) that the learned potential OrbMol-v2 proposed, with harmonic thermal terms. Each is one reaction of free molecules in the gas, which was listed by rule, and the pair may react faster in another way. Against measurements on small molecules, ωB97M-V missed three of our five marks. Its reaction enthalpies are off by 7 kJ/mol on average (8%) in 27 cases with no transition metal, which passed, and by 20 (24%) in 14 with one, which missed. Its 16 rates of abstraction are off threefold on average, which passed. Its 12 other rates are off twentyfold, and their changes between like cases by 106%, which missed. The worst are its only two of transition metals: Ti(NMe2)4 with NH3 is ten million times too slow, for no known reason, and Fe(CO)4 with H2, which changes spin, 20,000 times too fast. Its 20 activation energies are off by 7 kJ/mol (42%), which missed. In that order CCSD(T), which lacks that Ti case, is off by 6%, 16%, elevenfold, eightfold and 21%. Four more cases have no calculated rate. Nearly all the rates are of silanes and germanes, and none is of Mo, W, Ru, Rh or Ir, nor of an exchange between centres, a silylation, an addition to an oxo or a transfer of O."], "members": [{"member": "IrH(CO)4 + Al(CH3)3 → Ir(CH3)(CO)4 + AlH(CH3)2", "ωB97M-V": 181.3, "PW6B95-D3(BJ)": 163.0, "PBE0-D3(BJ)": 173.6, "r²SCAN-D4": 171.1}, {"member": "IrH(CO)4 + Si2H6 → Ir(SiH3)(CO)4 + SiH4", "ωB97M-V": 238.7, "PW6B95-D3(BJ)": 223.4, "PBE0-D3(BJ)": 214.1, "r²SCAN-D4": 215.3}, {"member": "IrH(CO)4 + SiH2Cl2 → IrCl(CO)4 + SiH3Cl", "note": "Its own record has doubts.", "ωB97M-V": 170.5, "PW6B95-D3(BJ)": 157.5, "PBE0-D3(BJ)": 171.9, "r²SCAN-D4": 178.6}, {"member": "IrH(CO)4 + SiH4 → Ir(SiH3)(CO)4 + H2", "ωB97M-V": 241.7, "PW6B95-D3(BJ)": 227.6, "PBE0-D3(BJ)": 215.6, "r²SCAN-D4": 215.5}], "agreement": {"margin": 4.0, "all methods": {"on_each_member's_sign": {"agree": 4, "disagree": 0}, "on_each_pair's_order": {"agree": 4, "disagree": 1, "too_close_to_tell": 1}}, "PW6B95-D3(BJ) against ωB97M-V": {"on_each_member's_sign": {"agree": 4, "disagree": 0}, "on_each_pair's_order": {"agree": 5, "disagree": 0, "too_close_to_tell": 1}, "mean_difference": -15.2, "mean_absolute_difference_as_percent_of_the_mean_size": 7.3, "mean_absolute_difference_in_changes_between_members_as_percent_of_their_mean_size": 6.3}, "PBE0-D3(BJ) against ωB97M-V": {"on_each_member's_sign": {"agree": 4, "disagree": 0}, "on_each_pair's_order": {"agree": 4, "disagree": 0, "too_close_to_tell": 2}, "mean_difference": -14.2, "mean_absolute_difference_as_percent_of_the_mean_size": 7.2, "mean_absolute_difference_in_changes_between_members_as_percent_of_their_mean_size": 36.7}, "r²SCAN-D4 against ωB97M-V": {"on_each_member's_sign": {"agree": 4, "disagree": 0}, "on_each_pair's_order": {"agree": 4, "disagree": 1, "too_close_to_tell": 1}, "mean_difference": -12.9, "mean_absolute_difference_as_percent_of_the_mean_size": 8.2, "mean_absolute_difference_in_changes_between_members_as_percent_of_their_mean_size": 42.8}}}]}